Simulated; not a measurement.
{"material": "P4₂/mnm ZnSb₂O₆(100) on P2₁/c Ag₂SiS₃(001)", "family": "junctions of semiconductors and insulators", "design": {"substrate": "Ag2SiS3", "film": "ZnSb2O6", "fit": 1}, "method": "One abrupt interface between two stoichiometric slabs in vacuum, at 0 K, with the film strained to the substrate. Indices are on the axes of each space group's standard setting. Each crystal was relaxed beforehand in r²SCAN+rVV10 in VASP. The learned potential PET-MAD ranked its faces and endings, and with D3 chose the arrangement, and but for magnetic metals and some other magnets set the film's thinning and inner displacements and each slab's far face, which DFT holds as they are. r²SCAN+rVV10 in our DFT code (PAW, 480 eV, dipole correction) relaxed up to 6 Å on each side of the interface, and the same atoms of each slab alone, for up to three pairs of endings. The values are those of the pair with the highest work of separation less the cost of its two cuts, which is the potential's less what the bare slabs gain in DFT. Band edges are those of the unstrained bulk crystals in HSE06, plus any spin–orbit shift from r²SCAN in VASP, lined up by the atoms' potentials in each slab's middle, and followed to the interface along any field there.", "check_against_measurements": {"summary": "The valence offsets were compared with published measurements on 103 pairs, whatever face was measured, and the conduction offsets on 40, many of them derived from measured gaps. They were 0.91 and 0.93 eV off (root mean square). Half of the valence offsets were within 0.38 eV, but 19 missed by over 1 eV, and the worst by 3.9 eV. Sorted afterwards, those with a face that is said to be made neutral by a partly filled plane, or with a warning of a field, did no better than predicting no change, and those with a gap of over 6 eV were about 1.2 eV off. The work and the dipole are unchecked. About a fifth of the library was added after this comparison: most of its magnets, ordered alloys and semimetals, every crystal of over 24 atoms, and those with Pr, Nd or a noble gas.", "properties": {"valence offset": {"bar": "missed, with a mean error in a change of 0.92 eV, against a bar of 0.35 and 1.76 for predicting no change", "least_change_taken_as_resolved": "0.95 eV"}, "conduction offset": {"bar": "missed, with a mean error in a change of 0.70 eV, against a bar of 0.35 and 1.42 for predicting no change", "least_change_taken_as_resolved": "0.95 eV"}}}, "warnings": ["Nothing tests how far the two crystals would react in time, or whether this interface could be grown. Other faces, endings or oxygen contents can give very different values."], "caution": "Some of these results are doubtful; see the notes after them.", "substrate": {"formula": "Ag2SiS3", "space_group": "P2_1/c", "lattice_lengths_A": [6.587, 6.612, 13.043], "face": "(001)", "cells_in_the_ending": 1, "outer_planes_before_relaxing": "Ag, S₂ at 1.2 Å, Ag at 1.7 Å, Si₂S at 2.8 Å (the cut goes through a plane of Ag₂, and leaves it partly filled, with Ag)", "on_the_relaxed_bare_face": "each element's outermost atom lies at a depth of 0.0 Å for Ag, 0.1 Å for S and 2.0 Å for Si", "hse06_gap_eV": 2.51, "r2scan_rvv10_gap_without_spin_orbit_coupling_eV": 1.82, "spin_orbit_coupling_included": true, "bare_ionisation_energy_eV": 6.13, "bare_electron_affinity_eV": 3.62}, "film": {"formula": "ZnSb2O6", "space_group": "P4_2/mnm", "lattice_lengths_A": [4.668, 4.668, 9.299], "face": "(100)", "cells_in_the_ending": 1, "outer_planes_before_relaxing": "O₃, ZnSb₂ at 0.9 Å, O₃ at 1.8 Å, O₃ at 2.3 Å", "on_the_relaxed_bare_face": "each element's outermost atom lies at a depth of 0.0 Å for O, 0.8 Å for Zn and 1.2 Å for Sb", "note": "The lattice lengths are the unstrained crystal's, and the bare levels the strained film's.", "hse06_gap_eV": 2.81, "r2scan_rvv10_gap_without_spin_orbit_coupling_eV": 1.65, "spin_orbit_coupling_included": true, "bare_ionisation_energy_eV": 9.38, "bare_electron_affinity_eV": 6.57}, "fit": "2 cells of ZnSb₂O₆(100) on 2 of Ag₂SiS₃(001), with [001] along [110], in 87.1 Å² and 240 atoms; the film is strained by +0.4% and −0.1% in the plane and −0.2% along its normal", "values": {"valence_offset_eV": -2.53, "conduction_offset_eV": -2.23, "work_of_separation_J_per_m2": 0.58, "shortest_distance_across_A": 2.36, "interface_dipole_eV": 0.72, "alignment": "staggered (type II), with the lower conduction edge in ZnSb₂O₆ and the higher valence edge in Ag₂SiS₃"}, "standard_errors": {"valence_offset_eV": 0.2, "conduction_offset_eV": 0.2, "interface_dipole_eV": 0.2}, "definitions": {"valence_offset_eV": "The film's valence edge less the substrate's.", "conduction_offset_eV": "The film's conduction edge less the substrate's.", "work_of_separation_J_per_m2": "The energy to part the interface into two relaxed slabs, with the film still strained.", "shortest_distance_across_A": "The shortest distance between an atom of the substrate and one of the film.", "interface_dipole_eV": "How far joining raises the film's levels against the substrate's, from where a common vacuum level puts them.", "standard_errors": "Rough allowances for tied endings, a field in a slab, charge in r²SCAN's bands or a semimetal's gap on the k-mesh. They aren't statistical, and leave out the method's own error."}, "search": ["the learned potential PET-MAD, with D3's dispersion, relaxed 64 placings of 2 pairs of endings, and has a work of separation of 0.57 J/m² for this one", "Ag₂SiS₃ ends, before relaxing and in one cell of its face, in Ag, S₂ at 1.2 Å, Ag at 1.7 Å, Si₂S at 2.8 Å (the cut goes through a plane of Ag₂, and leaves it partly filled, with Ag)", "ZnSb₂O₆ ends, before relaxing and in one cell of its face, in O₃, ZnSb₂ at 0.9 Å, O₃ at 1.8 Å, O₃ at 2.3 Å"], "other_endings": ["in the same DFT with Ag₂SiS₃ ending in Ag, S₂ at 1.1 Å, Ag at 1.6 Å, Si₂S at 2.8 Å (the cut goes through a plane of Ag₂, and leaves it partly filled, with Ag), which ranks 0.01 J/m² behind: valence offset −2.52 eV, conduction offset −2.21 eV, dipole +0.72 eV and work of separation 0.57 J/m², with a bare ionisation energy of 6.14 eV for Ag₂SiS₃ and O–Ag nearest across (its joined cell's furthest atom, of Zn, moved 0.72 Å; less sure, for charge in r²SCAN's own bands)", "another pair of endings ties with the first, in this ranking or in the potential's alone, so its values could have come first"], "bonding": "shortest distance across 2.36 Å (O–Ag, the film's atom first); contacts within 1.17 times their covalent radii and 0.7 Å of both atoms' shortest: O–Ag 3.4 per nm² at 2.36–2.42 Å, Sb–Ag 1.1 per nm² at 3.11 Å", "structure": {"cell_A": [[6.587, 6.612, 0.0], [-6.587, 6.612, 0.0], [0.0, 0.0, 56.0]], "symbols": "Ag S S Ag S Si Si S Ag S S Ag Ag S S Ag S Si Si S Ag S S Ag Ag S S Ag S Si Si S Ag S S Ag Ag S S Ag S Si Si S Ag S S Ag Ag S S Ag S Si Si S Ag S S Ag Ag S S Ag S Si Si S Ag S S Ag Ag S S Ag S Si Si S Ag S S Ag Ag S S Ag S Si Si S Ag S S Ag O O O Zn Sb Sb O O O O O O Zn Sb Sb O O O O O O Zn Sb Sb O O O O O O Zn Sb Sb O O O O O O Zn Sb Sb O O O O O O Zn Sb Sb O O O O O O Zn Sb Sb O O O O O O Zn Sb Sb O O O O O O Zn Sb Sb O O O O O O Zn Sb Sb O O O O O O Zn Sb Sb O O O O O O Zn Sb Sb O O O O O O Zn Sb Sb O O O O O O Zn Sb Sb O O O O O O Zn Sb Sb O O O O O O Zn Sb Sb O O O", "substrate_atoms": 96, "positions_from_the_learned_potential_A": [[1.05, 6.54, 7.3], [-0.57, 8.28, 7.38], [2.57, 4.67, 7.52], [0.33, 3.82, 8.31], [-3.5, 7.78, 9.09], [-1.34, 7.65, 9.22], [3.2, 5.61, 9.29], [5.35, 5.49, 9.53], [1.73, 2.57, 10.68], [-0.69, 8.62, 10.97], [2.25, 4.99, 11.06], [-2.39, 10.14, 12.16], [-5.78, 6.83, 12.19], [-3.85, 8.29, 13.29], [-0.91, 11.93, 13.34], [3.27, 5.88, 13.82], [-0.4, 8.79, 14.78], [1.76, 2.28, 15.04], [-0.29, 10.94, 15.08], [1.87, 4.44, 15.34], [-1.81, 7.34, 16.3], [-4.22, 7.91, 16.78], [-1.28, 11.55, 16.83], [0.66, 6.39, 17.93], [-2.73, 9.69, 17.96], [-0.8, 8.24, 19.05], [2.14, 4.6, 19.11], [-0.27, 10.65, 19.59], [-3.94, 7.74, 20.55], [-1.78, 7.64, 20.81], [2.76, 5.59, 20.84], [4.92, 5.48, 21.1], [1.24, 2.57, 22.06], [-1.17, 8.62, 22.54], [1.77, 4.98, 22.6], [-2.88, 10.14, 23.69], [-6.27, 6.83, 23.72], [-4.35, 8.28, 24.75], [5.22, 5.29, 24.86], [2.92, 5.94, 25.49], [-0.8, 8.78, 26.21], [1.35, 2.24, 26.57], [-0.71, 10.92, 26.6], [1.48, 4.4, 26.83], [-2.04, 7.33, 27.83], [-4.51, 7.82, 28.23], [-1.49, 11.49, 28.43], [3.15, 3.4, 28.91], [-5.54, 6.54, 7.3], [-0.57, 1.67, 7.38], [-4.02, 4.67, 7.52], [0.33, 10.43, 8.31], [3.08, 7.78, 9.09], [5.25, 7.65, 9.22], [-3.39, 5.61, 9.29], [-1.24, 5.49, 9.53], [1.73, 9.19, 10.68], [-0.69, 2.0, 10.97], [-4.34, 4.99, 11.06], [-2.39, 3.53, 12.16], [0.81, 6.83, 12.19], [2.74, 8.29, 13.29], [-0.91, 5.32, 13.34], [-3.32, 5.88, 13.82], [-0.4, 2.18, 14.78], [1.76, 8.89, 15.04], [-0.29, 4.33, 15.08], [1.87, 11.05, 15.34], [4.78, 7.34, 16.3], [2.37, 7.91, 16.78], [-1.28, 4.94, 16.83], [-5.93, 6.39, 17.93], [-2.73, 3.08, 17.96], [-0.8, 1.63, 19.05], [-4.45, 4.6, 19.11], [-0.27, 4.04, 19.59], [2.65, 7.74, 20.55], [4.81, 7.64, 20.81], [-3.83, 5.59, 20.84], [-1.67, 5.48, 21.1], [1.24, 9.19, 22.06], [-1.17, 2.01, 22.54], [-4.81, 4.98, 22.6], [-2.88, 3.53, 23.69], [0.32, 6.83, 23.72], [2.3, 8.24, 24.74], [-1.31, 5.2, 24.91], [-3.53, 6.06, 25.5], [-0.81, 2.13, 26.43], [1.34, 8.9, 26.49], [-0.68, 4.27, 26.7], [1.47, 11.06, 26.67], [4.3, 7.19, 27.84], [1.93, 7.98, 28.26], [-1.48, 4.97, 28.51], [-3.45, 3.55, 28.83], [-2.95, 3.45, 48.7], [-0.53, 5.87, 48.69], [1.66, 7.86, 48.54], [-1.99, 4.91, 47.88], [0.04, 7.25, 47.55], [2.26, 9.48, 47.54], [0.38, 9.14, 46.83], [-1.78, 7.05, 46.76], [-4.11, 4.69, 46.75], [3.18, 8.58, 46.09], [0.94, 6.34, 46.09], [-1.2, 4.12, 46.14], [-0.51, 10.04, 45.2], [-4.94, 5.66, 45.25], [-2.74, 7.87, 45.26], [-3.2, 6.14, 44.38], [-1.02, 8.25, 44.32], [1.27, 10.55, 44.32], [-2.66, 3.31, 43.84], [-0.39, 5.58, 43.83], [1.74, 7.79, 43.79], [-2.18, 5.1, 42.91], [0.02, 7.3, 42.91], [2.22, 9.52, 42.9], [0.5, 9.02, 42.01], [-1.66, 6.88, 41.95], [-3.94, 4.6, 41.95], [3.27, 8.53, 41.54], [1.0, 6.26, 41.53], [-1.15, 4.07, 41.47], [-0.53, 10.06, 40.58], [-4.93, 5.65, 40.57], [-2.72, 7.86, 40.58], [-3.2, 6.14, 39.68], [-1.04, 8.29, 39.62], [1.24, 10.56, 39.62], [-2.69, 3.33, 39.21], [-0.41, 5.6, 39.2], [1.74, 7.79, 39.14], [-2.18, 5.1, 38.25], [0.02, 7.3, 38.26], [2.22, 9.52, 38.25], [0.5, 9.02, 37.36], [-1.66, 6.88, 37.29], [-3.94, 4.6, 37.3], [3.27, 8.53, 36.88], [1.0, 6.26, 36.87], [-1.15, 4.07, 36.82], [-0.53, 10.06, 35.92], [-4.93, 5.65, 35.92], [-2.72, 7.86, 35.93], [-3.2, 6.14, 35.02], [-1.01, 8.27, 34.97], [1.25, 10.53, 34.99], [-2.66, 3.27, 34.48], [-0.35, 5.58, 34.47], [1.75, 7.77, 34.41], [-2.15, 5.08, 33.66], [0.01, 7.32, 33.56], [2.19, 9.52, 33.58], [0.45, 9.07, 32.64], [-1.75, 6.93, 32.72], [-4.0, 4.69, 32.77], [3.14, 8.7, 32.04], [0.83, 6.37, 32.01], [-1.28, 4.2, 31.98], [-0.25, 9.8, 30.84], [-4.91, 5.64, 31.36], [-2.71, 7.86, 31.32], [-3.26, 6.19, 30.41], [-1.34, 8.36, 30.09], [1.28, 10.81, 30.18], [-6.25, 6.75, 48.7], [-3.82, 9.18, 48.69], [-1.63, 11.17, 48.54], [1.3, 1.6, 47.88], [3.34, 3.95, 47.55], [5.55, 6.18, 47.54], [3.67, 5.84, 46.83], [1.52, 3.74, 46.76], [-0.82, 1.39, 46.75], [-0.12, 11.88, 46.09], [-2.35, 9.65, 46.09], [-4.5, 7.42, 46.14], [2.79, 6.73, 45.2], [-1.64, 2.36, 45.25], [0.55, 4.57, 45.26], [0.09, 2.83, 44.38], [2.28, 4.95, 44.32], [4.56, 7.24, 44.32], [-5.95, 6.62, 43.84], [-3.68, 8.89, 43.83], [-1.55, 11.09, 43.79], [1.12, 1.8, 42.91], [3.31, 3.99, 42.91], [5.51, 6.21, 42.9], [3.79, 5.72, 42.01], [1.63, 3.57, 41.95], [-0.65, 1.3, 41.95], [-0.02, 11.83, 41.54], [-2.3, 9.56, 41.53], [-4.45, 7.37, 41.47], [2.76, 6.75, 40.58], [-1.63, 2.34, 40.57], [0.57, 4.56, 40.58], [0.09, 2.83, 39.68], [2.25, 4.98, 39.62], [4.53, 7.26, 39.62], [-5.98, 6.64, 39.21], [-3.7, 8.91, 39.2], [-1.55, 11.1, 39.14], [1.12, 1.8, 38.25], [3.31, 3.99, 38.26], [5.51, 6.21, 38.25], [3.79, 5.72, 37.36], [1.63, 3.57, 37.29], [-0.65, 1.3, 37.3], [-0.02, 11.83, 36.88], [-2.3, 9.56, 36.87], [-4.45, 7.37, 36.82], [2.76, 6.75, 35.92], [-1.63, 2.34, 35.92], [0.57, 4.56, 35.93], [0.09, 2.84, 35.02], [2.28, 4.97, 34.99], [4.55, 7.23, 34.99], [-5.95, 6.58, 34.47], [-3.66, 8.89, 34.48], [-1.55, 11.08, 34.42], [1.12, 1.8, 33.66], [3.29, 4.02, 33.58], [5.49, 6.21, 33.57], [3.73, 5.78, 32.7], [1.52, 3.65, 32.73], [-0.72, 1.38, 32.75], [-0.16, 12.02, 32.02], [-2.48, 9.68, 32.05], [-4.59, 7.52, 32.04], [2.86, 6.63, 31.08], [-1.6, 2.31, 31.3], [0.59, 4.52, 31.25], [0.08, 2.82, 30.36], [2.06, 5.05, 30.16], [4.44, 7.47, 30.2]], "relaxed_positions_A": [[1.05, 6.54, 7.3], [-0.57, 8.28, 7.38], [2.57, 4.67, 7.52], [0.33, 3.82, 8.31], [-3.5, 7.78, 9.09], [-1.34, 7.65, 9.22], [3.2, 5.61, 9.29], [5.35, 5.49, 9.53], [1.73, 2.57, 10.68], [-0.69, 8.62, 10.97], [2.25, 4.99, 11.06], [-2.39, 10.14, 12.16], [-5.78, 6.83, 12.19], [-3.85, 8.29, 13.29], [-0.91, 11.93, 13.34], [3.27, 5.88, 13.82], [-0.4, 8.79, 14.78], [1.76, 2.28, 15.04], [-0.29, 10.94, 15.08], [1.87, 4.44, 15.34], [-1.81, 7.34, 16.3], [-4.22, 7.91, 16.78], [-1.28, 11.55, 16.83], [0.66, 6.39, 17.93], [-2.73, 9.69, 17.96], [-0.8, 8.24, 19.05], [2.14, 4.6, 19.11], [-0.27, 10.65, 19.59], [-3.94, 7.74, 20.55], [-1.78, 7.64, 20.81], [2.76, 5.59, 20.84], [4.92, 5.48, 21.1], [1.24, 2.57, 22.06], [-1.17, 8.62, 22.54], [1.77, 4.98, 22.6], [-2.88, 10.14, 23.69], [-6.27, 6.83, 23.72], [-4.32, 8.26, 24.77], [5.23, 5.29, 24.93], [2.85, 5.88, 25.36], [-0.81, 8.76, 26.25], [1.35, 2.23, 26.57], [-0.73, 10.9, 26.67], [1.49, 4.39, 26.84], [-2.11, 7.29, 27.79], [-4.56, 7.8, 28.26], [-1.55, 11.46, 28.5], [3.14, 3.29, 28.96], [-5.54, 6.54, 7.3], [-0.57, 1.67, 7.38], [-4.02, 4.67, 7.52], [0.33, 10.43, 8.31], [3.08, 7.78, 9.09], [5.25, 7.65, 9.22], [-3.39, 5.61, 9.29], [-1.24, 5.49, 9.53], [1.73, 9.19, 10.68], [-0.69, 2.0, 10.97], [-4.34, 4.99, 11.06], [-2.39, 3.53, 12.16], [0.81, 6.83, 12.19], [2.74, 8.29, 13.29], [-0.91, 5.32, 13.34], [-3.32, 5.88, 13.82], [-0.4, 2.18, 14.78], [1.76, 8.89, 15.04], [-0.29, 4.33, 15.08], [1.87, 11.05, 15.34], [4.78, 7.34, 16.3], [2.37, 7.91, 16.78], [-1.28, 4.94, 16.83], [-5.93, 6.39, 17.93], [-2.73, 3.08, 17.96], [-0.8, 1.63, 19.05], [-4.45, 4.6, 19.11], [-0.27, 4.04, 19.59], [2.65, 7.74, 20.55], [4.81, 7.64, 20.81], [-3.83, 5.59, 20.84], [-1.67, 5.48, 21.1], [1.24, 9.19, 22.06], [-1.17, 2.01, 22.54], [-4.81, 4.98, 22.6], [-2.88, 3.53, 23.69], [0.32, 6.83, 23.72], [2.31, 8.25, 24.8], [-1.32, 5.25, 24.96], [-3.67, 5.92, 25.37], [-0.82, 2.13, 26.4], [1.33, 8.87, 26.54], [-0.68, 4.28, 26.71], [1.46, 11.04, 26.78], [4.31, 7.19, 27.79], [1.93, 7.96, 28.33], [-1.46, 4.96, 28.55], [-3.35, 3.46, 28.9], [-2.98, 3.47, 48.63], [-0.55, 5.89, 48.63], [1.64, 7.88, 48.47], [-2.01, 4.93, 47.81], [0.02, 7.27, 47.49], [2.24, 9.5, 47.48], [0.36, 9.16, 46.76], [-1.8, 7.06, 46.69], [-4.13, 4.71, 46.68], [3.16, 8.6, 46.03], [0.92, 6.36, 46.03], [-1.23, 4.14, 46.08], [-0.53, 10.06, 45.13], [-4.96, 5.68, 45.19], [-2.76, 7.89, 45.19], [-3.22, 6.16, 44.31], [-1.04, 8.27, 44.26], [1.25, 10.57, 44.25], [-2.68, 3.33, 43.77], [-0.41, 5.6, 43.77], [1.72, 7.81, 43.73], [-2.2, 5.12, 42.84], [-0.01, 7.32, 42.85], [2.2, 9.54, 42.84], [0.47, 9.04, 41.95], [-1.69, 6.9, 41.88], [-3.96, 4.62, 41.89], [3.25, 8.55, 41.47], [0.97, 6.27, 41.46], [-1.17, 4.08, 41.41], [-0.55, 10.08, 40.51], [-4.95, 5.66, 40.51], [-2.74, 7.88, 40.52], [-3.22, 6.16, 39.62], [-1.06, 8.31, 39.56], [1.22, 10.58, 39.56], [-2.71, 3.35, 39.15], [-0.43, 5.62, 39.14], [1.72, 7.81, 39.08], [-2.2, 5.12, 38.19], [-0.01, 7.32, 38.19], [2.2, 9.54, 38.18], [0.47, 9.04, 37.29], [-1.69, 6.9, 37.23], [-3.96, 4.62, 37.23], [3.25, 8.55, 36.82], [0.97, 6.27, 36.81], [-1.17, 4.08, 36.75], [-0.55, 10.08, 35.86], [-4.95, 5.66, 35.85], [-2.74, 7.88, 35.86], [-3.22, 6.15, 34.98], [-1.02, 8.28, 34.94], [1.24, 10.55, 34.95], [-2.68, 3.29, 34.44], [-0.37, 5.61, 34.43], [1.72, 7.8, 34.37], [-2.17, 5.1, 33.58], [-0.01, 7.34, 33.5], [2.17, 9.54, 33.52], [0.43, 9.1, 32.6], [-1.78, 6.97, 32.69], [-4.03, 4.71, 32.74], [3.12, 8.72, 32.01], [0.81, 6.37, 31.97], [-1.29, 4.2, 31.96], [-0.21, 9.79, 30.71], [-4.91, 5.66, 31.31], [-2.72, 7.88, 31.26], [-3.25, 6.18, 30.41], [-1.29, 8.32, 30.09], [1.32, 10.81, 30.16], [-6.27, 6.77, 48.63], [-3.84, 9.2, 48.63], [-1.65, 11.19, 48.47], [1.28, 1.62, 47.81], [3.32, 3.97, 47.49], [5.53, 6.19, 47.48], [3.65, 5.85, 46.76], [1.49, 3.76, 46.69], [-0.84, 1.41, 46.68], [-0.14, 11.9, 46.03], [-2.37, 9.66, 46.03], [-4.52, 7.44, 46.08], [2.76, 6.75, 45.13], [-1.66, 2.38, 45.19], [0.53, 4.58, 45.19], [0.07, 2.85, 44.31], [2.26, 4.96, 44.26], [4.54, 7.26, 44.25], [-5.97, 6.64, 43.77], [-3.7, 8.91, 43.77], [-1.57, 11.11, 43.73], [1.1, 1.82, 42.84], [3.29, 4.01, 42.85], [5.49, 6.23, 42.84], [3.77, 5.74, 41.95], [1.61, 3.59, 41.88], [-0.67, 1.32, 41.89], [-0.04, 11.85, 41.47], [-2.32, 9.58, 41.46], [-4.47, 7.39, 41.41], [2.74, 6.77, 40.51], [-1.65, 2.36, 40.51], [0.55, 4.58, 40.52], [0.07, 2.85, 39.62], [2.23, 5.0, 39.56], [4.51, 7.27, 39.56], [-6.0, 6.66, 39.15], [-3.72, 8.93, 39.14], [-1.57, 11.12, 39.08], [1.1, 1.82, 38.19], [3.29, 4.01, 38.19], [5.49, 6.23, 38.18], [3.77, 5.74, 37.29], [1.61, 3.59, 37.23], [-0.67, 1.32, 37.23], [-0.04, 11.85, 36.82], [-2.32, 9.58, 36.81], [-4.47, 7.39, 36.75], [2.74, 6.77, 35.86], [-1.65, 2.36, 35.85], [0.55, 4.58, 35.86], [0.07, 2.85, 34.98], [2.27, 4.97, 34.95], [4.54, 7.24, 34.95], [-5.97, 6.6, 34.44], [-3.68, 8.91, 34.45], [-1.57, 11.1, 34.37], [1.09, 1.83, 33.57], [3.27, 4.03, 33.52], [5.47, 6.24, 33.51], [3.71, 5.8, 32.66], [1.49, 3.69, 32.7], [-0.77, 1.41, 32.71], [-0.15, 12.04, 31.99], [-2.51, 9.69, 32.0], [-4.59, 7.53, 32.0], [2.86, 6.61, 31.0], [-1.63, 2.32, 31.22], [0.55, 4.53, 31.21], [0.08, 2.8, 30.36], [2.04, 5.02, 30.14], [4.45, 7.43, 30.2]], "largest_force_eV_per_A": 0.021}, "notes_on_the_results": {"warnings": ["Ag₂SiS₃'s bare levels, and so the dipole, are those of its partly filled plane, and may be far from a real surface's. So may the line-up, where the crystals hardly bond.", "In r²SCAN's narrower gaps the two crystals' bands overlap, so charge that passes between them may make the offsets too small."]}, "run_times": ["structure search with the learned potential PET-MAD and D3 (240 atoms): 1,032 s on 16 vCPUs (AMD EPYC).", "r²SCAN+rVV10 potentials and edges of a bulk crystal in our DFT code, 2 runs (18 to 24 atoms): 7 to 13 s each on 16 vCPUs (AMD EPYC).", "HSE06 band edges of a bulk crystal in our DFT code (24 atoms): 30 s on 60 vCPUs (AMD EPYC).", "HSE06 band edges of a bulk crystal in our DFT code (18 atoms): 8 s on 16 vCPUs (AMD EPYC).", "r²SCAN+rVV10 relaxation of a slab in our DFT code, 5 runs (96 to 240 atoms): 58 to 697 s each on 16 vCPUs (AMD EPYC, Intel Xeon).", "r²SCAN+rVV10 single point of a slab in our DFT code, 5 runs (96 to 240 atoms): 28 to 459 s each on 16 vCPUs (AMD EPYC, Intel Xeon)."]}